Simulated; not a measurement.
{"material": "F-43m CdS(110) on R-3m KPrS₂(10-14)", "family": "junctions of semiconductors and insulators", "design": {"substrate": "KPrS2", "film": "CdS F-43m", "fit": 1}, "method": "One abrupt interface between two stoichiometric slabs in vacuum, at 0 K, with the film strained to the substrate. Indices are on the axes of each space group's standard setting. Each crystal was relaxed beforehand in r²SCAN+rVV10 in VASP. The learned potential PET-MAD ranked its faces and endings, and with D3 chose the arrangement, and but for magnetic metals and some other magnets set the film's thinning and inner displacements and each slab's far face, which DFT holds as they are. r²SCAN+rVV10 in our DFT code (PAW, 480 eV, dipole correction) relaxed up to 6 Å on each side of the interface, and the same atoms of each slab alone, for up to three pairs of endings. The values are those of the pair with the highest work of separation less the cost of its two cuts, which is the potential's less what the bare slabs gain in DFT. Band edges are those of the unstrained bulk crystals in HSE06, plus any spin–orbit shift from r²SCAN in VASP, lined up by the atoms' potentials in each slab's middle, and followed to the interface along any field there.", "check_against_measurements": {"summary": "The valence offsets were compared with published measurements on 103 pairs, whatever face was measured, and the conduction offsets on 40, many of them derived from measured gaps. They were 0.91 and 0.93 eV off (root mean square). Half of the valence offsets were within 0.38 eV, but 19 missed by over 1 eV, and the worst by 3.9 eV. Sorted afterwards, those with a face that is said to be made neutral by a partly filled plane, or with a warning of a field, did no better than predicting no change, and those with a gap of over 6 eV were about 1.2 eV off. The work and the dipole are unchecked. About a fifth of the library was added after this comparison: most of its magnets, ordered alloys and semimetals, every crystal of over 24 atoms, and those with Pr, Nd or a noble gas.", "properties": {"valence offset": {"bar": "missed, with a mean error in a change of 0.92 eV, against a bar of 0.35 and 1.76 for predicting no change", "least_change_taken_as_resolved": "0.95 eV"}, "conduction offset": {"bar": "missed, with a mean error in a change of 0.70 eV, against a bar of 0.35 and 1.42 for predicting no change", "least_change_taken_as_resolved": "0.95 eV"}}}, "known_limit": "Our DFT code often warns that a k-mesh, which is shifted off Γ, lacks the crystal's symmetry. For 107 bulk crystals with that warning, the HSE06 gaps were within 0.1 eV of VASP's. Its effect on the slabs is untested.", "warnings": ["The 4f electrons of Pr are held in the core, as for a trivalent atom, by pslibrary's PAW files with an added f projector that was set by agreement with VASP.", "In real KPrS₂, 4f levels can lie inside this gap, which may then be narrower, and neither code has them.", "Nothing tests how far the two crystals would react in time, or whether this interface could be grown. Other faces, endings or oxygen contents can give very different values."], "substrate": {"formula": "KPrS2", "space_group": "R-3m", "lattice_lengths_A": [4.207, 4.207, 21.896], "face": "(10-14)", "cells_in_the_ending": 1, "outer_planes_before_relaxing": "KPrS, S at 0.3 Å", "on_the_relaxed_bare_face": "each element's outermost atom lies at a depth of 0.0 Å for S, 0.0 Å for K and 0.3 Å for Pr", "hse06_gap_eV": 3.08, "r2scan_rvv10_gap_without_spin_orbit_coupling_eV": 2.54, "spin_orbit_coupling_included": true, "bare_ionisation_energy_eV": 5.39, "bare_electron_affinity_eV": 2.32}, "film": {"formula": "CdS", "space_group": "F-43m", "lattice_lengths_A": [5.862, 5.862, 5.862], "face": "(110)", "cells_in_the_ending": 1, "outer_planes_before_relaxing": "CdS, CdS at 2.1 Å", "on_the_relaxed_bare_face": "each element's outermost atom lies at a depth of 0.0 Å for S and 0.6 Å for Cd", "note": "The lattice lengths are the unstrained crystal's, and the bare levels the strained film's.", "hse06_gap_eV": 2.11, "r2scan_rvv10_gap_without_spin_orbit_coupling_eV": 1.5, "spin_orbit_coupling_included": true, "bare_ionisation_energy_eV": 6.67, "bare_electron_affinity_eV": 4.56}, "fit": "3 cells of CdS(110) on 2 of KPrS₂(10-14), with [1-10] along [1-210], in 73.8 Å² and 114 atoms; the film is strained by +1.5% and −0.3% in the plane and −0.5% along its normal", "values": {"valence_offset_eV": 0.49, "conduction_offset_eV": -0.47, "work_of_separation_J_per_m2": 0.68, "shortest_distance_across_A": 2.63, "interface_dipole_eV": 1.77, "alignment": "straddling (type I), with the lower conduction edge in CdS and the higher valence edge in CdS"}, "standard_errors": {}, "definitions": {"valence_offset_eV": "The film's valence edge less the substrate's.", "conduction_offset_eV": "The film's conduction edge less the substrate's.", "work_of_separation_J_per_m2": "The energy to part the interface into two relaxed slabs, with the film still strained.", "shortest_distance_across_A": "The shortest distance between an atom of the substrate and one of the film.", "interface_dipole_eV": "How far joining raises the film's levels against the substrate's, from where a common vacuum level puts them."}, "search": ["the learned potential PET-MAD, with D3's dispersion, relaxed 32 placings, and has a work of separation of 0.67 J/m² for this one", "KPrS₂ ends, before relaxing and in one cell of its face, in KPrS, S at 0.3 Å", "CdS ends, before relaxing and in one cell of its face, in CdS, CdS at 2.1 Å", "the potential has no spin, and was given La in place of Pr"], "other_endings": [], "bonding": "shortest distance across 2.63 Å (Cd–S, the film's atom first); contacts within 1.17 times their covalent radii and 0.7 Å of both atoms' shortest: Cd–S 4.1 per nm² at 2.63–2.75 Å, S–Pr 2.7 per nm² at 2.87–2.91 Å, S–K 1.4 per nm² at 2.91 Å", "structure": {"cell_A": [[4.207, 0.0, 0.0], [0.0, 17.535, 0.0], [0.0, 0.0, 51.84]], "symbols": "S K Pr S S K Pr S S K Pr S S K Pr S S K Pr S S K Pr S S K Pr S S K Pr S S K Pr S S K Pr S S K Pr S S K Pr S Cd S Cd S Cd S Cd S Cd S Cd S Cd S Cd S Cd S Cd S Cd S Cd S Cd S Cd S Cd S Cd S Cd S Cd S Cd S Cd S Cd S Cd S Cd S Cd S Cd S Cd S Cd S Cd S Cd S Cd S Cd S Cd S Cd S", "substrate_atoms": 48, "positions_from_the_learned_potential_A": [[0.0, 1.02, 6.54], [2.11, 7.36, 6.61], [2.1, 2.86, 6.79], [4.21, 4.88, 6.84], [2.1, 3.03, 9.6], [4.21, 0.63, 9.71], [4.21, 5.05, 9.7], [2.1, 7.01, 9.86], [4.21, 5.13, 12.63], [2.1, 2.71, 12.78], [2.1, 7.09, 12.78], [0.0, 0.29, 12.93], [2.1, 7.15, 15.66], [4.21, 4.73, 15.81], [4.21, 0.35, 15.81], [2.1, 2.31, 15.97], [0.0, 0.46, 18.76], [2.11, 6.84, 18.84], [2.11, 2.44, 18.96], [0.0, 4.4, 19.09], [2.11, 2.66, 21.97], [0.0, 17.41, 21.87], [0.01, 4.71, 22.03], [2.11, 6.68, 21.94], [0.0, 9.79, 6.54], [2.11, 16.13, 6.61], [2.1, 11.63, 6.79], [4.21, 13.65, 6.84], [2.1, 11.8, 9.6], [4.21, 9.4, 9.71], [4.21, 13.82, 9.7], [2.1, 15.78, 9.86], [4.21, 13.9, 12.63], [2.1, 11.48, 12.78], [2.1, 15.86, 12.78], [0.0, 9.06, 12.93], [2.1, 15.92, 15.66], [4.21, 13.5, 15.81], [4.21, 9.11, 15.81], [2.1, 11.07, 15.97], [0.0, 9.18, 18.68], [2.11, 15.52, 18.91], [2.11, 11.16, 18.83], [0.0, 13.17, 18.98], [2.11, 11.18, 21.61], [0.01, 9.0, 22.04], [0.0, 13.09, 21.88], [2.11, 14.99, 22.32], [2.12, 13.01, 44.67], [0.02, 11.89, 45.3], [0.02, 10.5, 43.22], [2.12, 9.07, 43.06], [2.12, 13.41, 41.0], [0.01, 11.98, 41.09], [0.01, 10.53, 39.0], [2.12, 9.09, 39.0], [2.12, 13.45, 36.93], [0.01, 12.02, 36.93], [0.01, 10.53, 34.87], [2.12, 9.09, 34.87], [2.12, 13.45, 32.81], [0.01, 12.02, 32.81], [0.01, 10.53, 30.75], [2.12, 9.09, 30.75], [2.12, 13.41, 28.7], [0.01, 11.94, 28.61], [0.01, 10.54, 26.47], [2.12, 9.01, 26.3], [2.11, 13.79, 24.69], [0.0, 12.31, 24.64], [2.12, 7.17, 44.67], [0.02, 6.05, 45.3], [0.02, 4.65, 43.22], [2.12, 3.23, 43.06], [2.12, 7.56, 41.0], [0.01, 6.13, 41.09], [0.01, 4.68, 39.0], [2.12, 3.25, 39.0], [2.12, 7.61, 36.93], [0.01, 6.17, 36.93], [0.01, 4.68, 34.87], [2.12, 3.25, 34.87], [2.12, 7.61, 32.81], [0.01, 6.17, 32.81], [0.01, 4.68, 30.75], [2.12, 3.25, 30.75], [2.12, 7.74, 28.58], [0.01, 6.31, 28.77], [0.01, 4.56, 26.99], [2.11, 3.23, 26.73], [2.11, 7.06, 24.63], [0.01, 5.72, 24.75], [2.12, 1.32, 44.67], [0.02, 0.2, 45.3], [0.02, 16.34, 43.22], [2.12, 14.92, 43.06], [2.12, 1.72, 41.0], [0.01, 0.29, 41.09], [0.01, 16.37, 39.0], [2.12, 14.94, 39.0], [2.12, 1.76, 36.93], [0.01, 0.33, 36.93], [0.01, 16.37, 34.87], [2.12, 14.94, 34.87], [2.12, 1.76, 32.81], [0.01, 0.33, 32.81], [0.01, 16.37, 30.75], [2.12, 14.94, 30.75], [2.12, 1.71, 28.74], [0.01, 0.36, 28.78], [0.01, 16.51, 26.67], [2.11, 15.1, 26.79], [2.12, 1.81, 24.61], [0.01, 0.49, 24.71]], "relaxed_positions_A": [[0.0, 1.02, 6.54], [2.11, 7.36, 6.61], [2.1, 2.86, 6.79], [4.21, 4.88, 6.84], [2.1, 3.03, 9.6], [4.21, 0.63, 9.71], [4.21, 5.05, 9.7], [2.1, 7.01, 9.86], [4.21, 5.13, 12.63], [2.1, 2.71, 12.78], [2.1, 7.09, 12.78], [0.0, 0.29, 12.93], [2.1, 7.15, 15.66], [4.21, 4.73, 15.81], [4.21, 0.35, 15.81], [2.1, 2.31, 15.97], [0.0, 0.47, 18.75], [2.11, 6.84, 18.82], [2.11, 2.43, 18.92], [0.0, 4.37, 19.09], [2.11, 2.66, 21.96], [0.0, 17.39, 21.85], [0.0, 4.69, 21.97], [2.11, 6.65, 21.91], [0.0, 9.79, 6.54], [2.11, 16.13, 6.61], [2.1, 11.63, 6.79], [4.21, 13.65, 6.84], [2.1, 11.8, 9.6], [4.21, 9.4, 9.71], [4.21, 13.82, 9.7], [2.1, 15.78, 9.86], [4.21, 13.9, 12.63], [2.1, 11.48, 12.78], [2.1, 15.86, 12.78], [0.0, 9.06, 12.93], [2.1, 15.92, 15.66], [4.21, 13.5, 15.81], [4.21, 9.11, 15.81], [2.1, 11.07, 15.97], [0.0, 9.2, 18.68], [2.11, 15.52, 18.89], [2.11, 11.15, 18.81], [0.0, 13.14, 18.97], [2.11, 11.16, 21.6], [0.0, 8.98, 22.0], [0.0, 13.04, 21.83], [2.11, 14.96, 22.29], [2.12, 13.0, 44.66], [0.02, 11.88, 45.29], [0.01, 10.48, 43.2], [2.12, 9.06, 43.05], [2.12, 13.39, 40.99], [0.01, 11.96, 41.07], [0.01, 10.51, 38.99], [2.12, 9.08, 38.98], [2.12, 13.44, 36.92], [0.01, 12.0, 36.92], [0.01, 10.51, 34.86], [2.12, 9.08, 34.86], [2.12, 13.44, 32.8], [0.01, 12.0, 32.8], [0.01, 10.51, 30.74], [2.12, 9.08, 30.73], [2.12, 13.4, 28.67], [0.01, 11.92, 28.59], [0.01, 10.52, 26.42], [2.11, 8.99, 26.28], [2.11, 13.77, 24.64], [0.01, 12.3, 24.61], [2.12, 7.15, 44.66], [0.02, 6.03, 45.29], [0.01, 4.64, 43.2], [2.12, 3.21, 43.05], [2.12, 7.55, 40.99], [0.01, 6.12, 41.07], [0.01, 4.67, 38.99], [2.12, 3.23, 38.98], [2.12, 7.59, 36.92], [0.01, 6.16, 36.92], [0.01, 4.67, 34.86], [2.12, 3.23, 34.86], [2.12, 7.59, 32.8], [0.01, 6.16, 32.8], [0.01, 4.67, 30.74], [2.12, 3.23, 30.73], [2.11, 7.73, 28.56], [0.01, 6.29, 28.76], [0.01, 4.55, 26.96], [2.11, 3.21, 26.72], [2.11, 7.03, 24.58], [0.01, 5.68, 24.72], [2.12, 1.31, 44.66], [0.02, 0.19, 45.29], [0.01, 16.33, 43.2], [2.12, 14.9, 43.05], [2.12, 1.7, 40.99], [0.01, 0.27, 41.07], [0.01, 16.36, 38.99], [2.12, 14.92, 38.98], [2.12, 1.75, 36.92], [0.01, 0.31, 36.92], [0.01, 16.36, 34.86], [2.12, 14.92, 34.86], [2.12, 1.75, 32.8], [0.01, 0.31, 32.8], [0.01, 16.36, 30.74], [2.12, 14.92, 30.73], [2.11, 1.7, 28.72], [0.01, 0.34, 28.77], [0.01, 16.5, 26.65], [2.11, 15.08, 26.76], [2.11, 1.81, 24.58], [0.01, 0.49, 24.7]], "largest_force_eV_per_A": 0.076}, "run_times": ["structure search with the learned potential PET-MAD and D3 (114 atoms): 198 s on 16 vCPUs (AMD EPYC).", "r²SCAN+rVV10 potentials and edges of a bulk crystal in our DFT code, 2 runs (2 to 4 atoms): 5 to 13 s each on 16 vCPUs (AMD EPYC, Intel Xeon).", "HSE06 band edges of a bulk crystal in our DFT code (4 atoms): 12 s on 16 vCPUs (AMD EPYC).", "HSE06 band edges of a bulk crystal in our DFT code (2 atoms): 7 s on 16 vCPUs (Intel Xeon).", "r²SCAN+rVV10 relaxation of a slab in our DFT code, 3 runs (48 to 114 atoms): 73 to 238 s each on 16 vCPUs (AMD EPYC, Intel Xeon).", "r²SCAN+rVV10 single point of a slab in our DFT code, 3 runs (48 to 114 atoms): 29 to 478 s each on 16 vCPUs (AMD EPYC, Intel Xeon)."]}